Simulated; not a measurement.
{"property": "nucleation of a metal on a surface: a small cluster, flat against heaped", "metal": "Rh", "atoms": 6, "substrate": "bare wurtzite ZnO(10-10)", "series": ["Rh clusters on bare wurtzite ZnO(10-10), by the number of atoms", "Clusters of 6 atoms on bare wurtzite ZnO(10-10), by the metal", "Clusters of 6 Rh atoms, by the substrate"], "slab": "The slab was cut from the bulk crystal, with 4 bilayers, of which the lowest 2 are held. Its back is bare and relaxed. Its cell has 128 atoms.", "method": "Plane-wave PAW DFT, with a dipole correction, a 2×2 k-mesh shifted off Γ and 0.03 eV of Gaussian smearing, from which the energies are extrapolated to none. r²SCAN+rVV10 (cutoff 570 eV) chose the structures. PBEsol (510 eV) and rev-vdW-DF2 (510 eV) relaxed those again wherever they give a value, with no wider search. All are on r²SCAN+rVV10's lattice. HSE06+D3(BJ) (510 eV) gives single points on r²SCAN+rVV10's structures. In the DFT code each final energy had a search for lower electronic states with collinear spins, which doesn't try every magnetic order. There is no spin–orbit, zero-point or thermal term, and no vibrations were calculated. The free atom is in each method's lowest state, which needn't be the real atom's.", "search": "The learned potentials PET-MAD-S v1.6.0 and PET-OMat-S v1.0.0 (with D3) and a third one relaxed 550 random, grown and altered starts, and any that split or came within 4.3 Å of its periodic image was dropped. r²SCAN+rVV10 at 450 eV on a 1×1 k-mesh shifted off Γ began to relax 27 of their low structures, and went on with 8, of which 4 had the full settings. A potential also chose some of the relaxations' steps, but every structure here ends on DFT's own forces (at most 0.06 eV/Å, or 0.08 in the other relaxed methods).", "definitions": "A cluster is heaped if an atom sits on top of others, or stands over 1.2 Å above one and clearly further from the slab, so an upright one counts. Any other is called flat, and can be tilted, puckered or even three-dimensional. Either may be a saddle. One under which a bond of the slab has parted counts apart, as reacted. Reactions, alloying and defects weren't searched for. But for their difference, the energies are of the lower of flat and heaped, and a positive binding is a gain.", "known_errors": "This method missed our own marks against measurements. In r²SCAN+rVV10, dimers' binding on metals had a median error of 47% (0.09 eV; always guessing the measured median gives 34%), too strong in 6 of 14, with the right sign in 10 of 11 changes over 0.1 eV. Lone atoms' binding, nearly all on metals, had a median error of 26% (0.53 eV; always guessing the measured median gives 15%), too strong in 21 of 26, with the right sign in 48 of 62 changes over 0.1 eV. Whether the flat cluster of six is the lower gave the observed wetting in 50 of 59 pairs, and wrongly said 'wets' in 9 and 'does not wet' in 0, while guessing that metals alone are wetted gets 50. No nitride, silica or passivated face was among these. A search of twice the effort from another seed, on 25 random pairs of this sort, ended over 0.1 eV lower for 8 of 129 structures and as much higher for 1 (by at most 1.2 eV, or 11% of that one's binding against free atoms). It found 6 forms that the first hadn't, and missed 3. With a denser mesh (and a metal one layer thicker) or a wider sheet, the binding per atom of 12 clusters of four against free atoms moved by at most 0.09 eV (2%). Heaped less flat moved by at most 0.11 eV (10% of its mean size), but for one case whose new search missed the lowest heap, by 2.0 eV.", "doubts": ["Some of these results are doubtful; see the notes after them."], "note": "Its flat form's atoms differ in height by 1.0 Å, so that form isn't a level layer.", "energies_eV": {"heaped less flat, for the whole cluster (positive if flat is lower)": {"r²SCAN+rVV10": -0.53, "PBEsol": -0.82, "rev-vdW-DF2": -0.54, "HSE06+D3(BJ)": -0.45}, "binding per atom, against lone adatoms": {"r²SCAN+rVV10": 1.53, "PBEsol": 1.88, "rev-vdW-DF2": 1.68, "HSE06+D3(BJ)": 1.19}, "binding of the last atom, against a lone adatom": {"r²SCAN+rVV10": 1.96, "PBEsol": 2.44, "rev-vdW-DF2": 2.14}, "energy per atom over the bulk metal": {"r²SCAN+rVV10": 1.91, "PBEsol": 2.04, "rev-vdW-DF2": 1.88}, "binding per atom, against free atoms": {"r²SCAN+rVV10": 3.88, "PBEsol": 4.63, "rev-vdW-DF2": 4.23, "HSE06+D3(BJ)": 3.18}, "binding against two clusters, of 4 and 2 atoms": {"r²SCAN+rVV10": 2.48, "PBEsol": 3.25, "rev-vdW-DF2": 2.89, "HSE06+D3(BJ)": 1.57}, "binding against two clusters, of 3 and 3 atoms": {"r²SCAN+rVV10": 2.19, "PBEsol": 3.17, "rev-vdW-DF2": 2.78}}, "agreement_on_the_sign": {"heaped less flat, for the whole cluster (positive if flat is lower)": "all 4 methods agree", "binding per atom, against lone adatoms": "all 4 methods agree"}, "reacted_over_the_lowest_intact_in_r²SCAN+rVV10_eV": -0.28, "structures_in_r²SCAN+rVV10": {"surface_cell_ang": [[12.9, 0.0], [0.0, 10.39]], "flat": {"shape": "three-dimensional", "raised_atoms": 0, "distances_between_neighbours_ang": [2.31, 2.33, 2.37, 2.45, 2.45, 2.53, 2.53], "each_atom's_nearest_in_the_slab_ang": ["Zn 2.55", "Zn 2.55", "O 2.11", "O 2.11", "O 1.97", "O 1.96"], "heights_over_the_clean_slab's_highest_atom_but_H_ang": [2.49, 2.49, 1.68, 1.68, 1.48, 1.48], "largest_move_of_a_slab_atom_but_H_ang": 0.64, "bader_charge_e": 0.38, "atoms'_Hirshfeld_moments_muB": [1.0, 1.0, 1.0, 1.0, 0.1, 0.1], "moment_of_the_cell_muB": 4.0, "highest_filled_and_lowest_empty_level_on_the_mesh_from_the_vacuum_eV": [-4.75, -4.25], "binding_within_the_cluster_lifted_off_and_frozen_eV": 15.07, "binding_of_that_frozen_cluster_to_the_slab_eV": 7.65, "distance_to_its_periodic_image_ang": 5.8, "atoms_from_its_middle_ang": ["Rh -1.16 0.00 0.61", "Rh 1.17 0.00 0.61", "Rh -1.15 -2.32 -0.20", "Rh 1.16 -2.32 -0.20", "Rh 1.18 2.32 -0.40", "Rh -1.19 2.32 -0.40"], "nearest_slab_atoms_ang": ["O -1.58 1.58 -2.18", "O 1.59 1.57 -2.18", "O -1.61 -3.71 -1.72", "O 1.62 -3.71 -1.72", "Zn -1.51 -0.40 -1.89", "Zn 1.52 -0.40 -1.89", "Zn -1.56 4.70 -1.69", "Zn 1.56 4.70 -1.69", "Zn 0.00 -3.03 -2.74", "Zn 0.00 2.34 -3.04", "Zn -3.31 2.27 -2.81", "Zn 3.31 2.27 -2.81", "O 0.00 -1.05 -2.98", "Zn -3.19 -2.99 -2.69", "Zn 3.19 -2.99 -2.69", "O 0.00 4.29 -2.86"]}, "heaped": {"shape": "three-dimensional", "raised_atoms": 2, "distances_between_neighbours_ang": [2.32, 2.38, 2.39, 2.4, 2.41, 2.41, 2.41, 2.63, 2.63], "each_atom's_nearest_in_the_slab_ang": ["O 2.19", "O 2.19", "O 2.21, Zn 2.43", "O 2.21, Zn 2.43", "Zn 4.13", "Zn 4.13"], "heights_over_the_clean_slab's_highest_atom_but_H_ang": [1.73, 1.73, 1.99, 1.99, 3.86, 3.86], "largest_move_of_a_slab_atom_but_H_ang": 0.32, "bader_charge_e": 0.48, "atoms'_Hirshfeld_moments_muB": [1.0, 1.0, 1.0, 1.0, 0.7, 0.7], "moment_of_the_cell_muB": 6.0, "highest_filled_and_lowest_empty_level_on_the_mesh_from_the_vacuum_eV": [-3.97, -3.87], "binding_within_the_cluster_lifted_off_and_frozen_eV": 16.53, "binding_of_that_frozen_cluster_to_the_slab_eV": 6.72, "distance_to_its_periodic_image_ang": 7.8, "atoms_from_its_middle_ang": ["Rh 1.21 -1.25 -0.80", "Rh -1.20 -1.25 -0.79", "Rh 1.19 1.37 -0.54", "Rh -1.19 1.37 -0.54", "Rh -1.16 -0.12 1.34", "Rh 1.16 -0.12 1.34"], "nearest_slab_atoms_ang": ["O 1.60 -2.64 -2.44", "O -1.61 -2.64 -2.44", "O 1.59 2.42 -2.44", "O -1.59 2.42 -2.44", "Zn 1.58 0.41 -2.74", "Zn -1.58 0.41 -2.74", "Zn 0.00 -2.03 -3.45", "O 0.00 -0.12 -3.75"]}, "reacted": {"shape": "three-dimensional", "distances_between_neighbours_ang": [2.35, 2.37, 2.38, 2.38, 2.4, 2.4, 2.41, 2.78, 3.28], "each_atom's_nearest_in_the_slab_ang": ["O 2.08", "O 2.03", "O 2.21", "Zn 4.03", "O 2.16, Zn 2.43", "Zn 3.08"], "heights_over_the_clean_slab's_highest_atom_but_H_ang": [1.6, 1.64, 1.75, 3.71, 1.88, 3.11], "slab_bonds_parted": {"O–Zn": 1}, "largest_move_of_a_slab_atom_but_H_ang": 0.96, "bader_charge_e": 0.39, "atoms'_Hirshfeld_moments_muB": [0.5, 0.4, 0.7, 0.8, 0.6, 1.1], "moment_of_the_cell_muB": 4.0, "highest_filled_and_lowest_empty_level_on_the_mesh_from_the_vacuum_eV": [-4.17, -3.9], "distance_to_its_periodic_image_ang": 6.7, "atoms_from_its_middle_ang": ["Rh -1.05 -1.81 -0.68", "Rh -1.03 1.85 -0.64", "Rh 1.32 -1.37 -0.53", "Rh 0.87 -0.06 1.43", "Rh 1.29 1.40 -0.40", "Rh -1.40 -0.01 0.83"], "nearest_slab_atoms_ang": ["O -1.27 3.34 -2.00", "O -1.27 -3.15 -2.25", "O 1.95 2.29 -2.27", "O 1.95 -2.72 -2.17", "Zn -1.19 0.09 -2.24", "Zn 1.87 0.25 -2.47", "Zn 0.28 -2.26 -3.17", "Zn 0.37 2.99 -3.10", "Zn -2.85 -2.28 -3.11", "O 0.29 -0.32 -3.47", "Zn -2.90 3.01 -3.09"]}}, "states_in_HSE06+D3(BJ)": {"flat": {"moment_of_the_cell_muB": 4.0, "highest_filled_and_lowest_empty_level_on_the_mesh_from_the_vacuum_eV": [-4.69, -3.79]}, "heaped": {"moment_of_the_cell_muB": 6.0, "highest_filled_and_lowest_empty_level_on_the_mesh_from_the_vacuum_eV": [-4.04, -3.83]}, "clean slab": {"band_edges_from_the_vacuum_on_a_2x2_mesh_through_Gamma_eV": [-6.7, -4.17]}, "D3's_part_of_heaped_less_flat_which_can_jump_with_coordination_eV": 0.34}, "lone_adatom": {"binding_against_the_free_atom_eV": {"r²SCAN+rVV10": 2.34, "PBEsol": 2.75, "rev-vdW-DF2": 2.55, "HSE06+D3(BJ)": 1.99}, "in_r²SCAN+rVV10": {"each_atom's_nearest_in_the_slab_ang": ["O 2.22, O 2.22"], "heights_over_the_clean_slab's_highest_atom_but_H_ang": [1.48], "largest_move_of_a_slab_atom_but_H_ang": 0.3, "bader_charge_e": 0.18, "atoms'_Hirshfeld_moments_muB": [1.2], "moment_of_the_cell_muB": 1.0, "highest_filled_and_lowest_empty_level_on_the_mesh_from_the_vacuum_eV": [-4.76, -4.04]}}, "free_atom's_unpaired_electrons": {"r²SCAN+rVV10": 3.0, "PBEsol": 3.0, "rev-vdW-DF2": 3.0, "HSE06+D3(BJ)": 3.0}, "bulk_metal_cohesive_energy_eV": {"r²SCAN+rVV10": 5.79, "PBEsol": 6.67, "rev-vdW-DF2": 6.11}, "clean_slab_in_r²SCAN+rVV10": {"band_edges_from_the_vacuum_on_a_2x2_mesh_through_Gamma_eV": [-5.91, -4.65]}, "other_runs": "Those of the lone adatom, the clean slab and the other references are in this pair's record of two atoms, and each smaller cluster's in its own.", "notes_on_the_results": {"doubts": ["The lone adatom is only metastable. A separate search found one that stretches or opens a bond of the surface, and is more strongly bound by 0.10 eV in r²SCAN+rVV10 (4% of its binding).", "With 2 and 6 Rh a reacted structure lies lower in r²SCAN+rVV10, so the intact ones that the energies use are only metastable.", "The program questioned the state or energy of the flat cluster in r²SCAN+rVV10 (unconfirmed_state), the flat cluster in HSE06+D3(BJ) (unconfirmed_state) and the heaped cluster in HSE06+D3(BJ) (unconfirmed_state)."]}, "run_times": ["relaxations with a learned potential, and not DFT, 5 runs (134 atoms): 1 to 35 s each on one shared H100.", "search for a cluster's structures on the learned potential PET-MAD-S v1.6.0 (134 atoms): 1,225 s on 8 vCPUs (AMD EPYC).", "search for a cluster's structures on the learned potential PET-OMat-S v1.0.0 (134 atoms): 539 s on 8 vCPUs (AMD EPYC).", "r²SCAN+rVV10 points of a first look at a cluster, in the DFT code, 11 runs (134 atoms): 178 to 692 s each on 8 vCPUs (AMD EPYC, Intel Xeon).", "r²SCAN+rVV10 points of a first look at a cluster (first steps chosen on PET-MAD-S v1.6.0, corrected to them), in the DFT code, 7 runs (134 atoms): 246 to 996 s each on 8 vCPUs (AMD EPYC, Intel Xeon).", "r²SCAN+rVV10 points of a first look at a cluster (first steps chosen on PET-OMat-S v1.0.0, corrected to them), in the DFT code, 9 runs (134 atoms): 225 to 854 s each on 8 vCPUs (AMD EPYC, Intel Xeon).", "r²SCAN+rVV10 points that relax a cluster, in the DFT code, 2 runs (134 atoms): 76 to 586 s each on 8 vCPUs (AMD EPYC, Intel Xeon).", "r²SCAN+rVV10 points that relax a cluster (first steps chosen on PET-OMat-S v1.0.0, corrected to them), in the DFT code (134 atoms): 370 s on 8 vCPUs (AMD EPYC).", "r²SCAN+rVV10 points that relax a cluster (first steps chosen on PET-MAD-S v1.6.0, corrected to them), in the DFT code, 5 runs (134 atoms): 270 to 2,498 s each on 8 vCPUs (AMD EPYC, Intel Xeon).", "r²SCAN+rVV10 points that relax a cluster, with the search for lower states, in the DFT code, 2 runs (134 atoms): 1,233 to 4,088 s each on 16 vCPUs (AMD EPYC, Intel Xeon 6975P-C).", "r²SCAN+rVV10 points that relax a cluster, with the search for lower states (first steps chosen on PET-MAD-S v1.6.0, corrected to them), in the DFT code, 2 runs (134 atoms): 2,899 to 3,393 s each on 16 vCPUs (Intel Xeon).", "PBEsol points that relax a cluster, with the search for lower states, in the DFT code, 2 runs (134 atoms): 3,699 to 5,074 s each on 16 vCPUs (Intel Xeon).", "rev-vdW-DF2 points that relax a cluster, with the search for lower states, in the DFT code, 2 runs (134 atoms): 1,172 to 2,034 s each on 16 vCPUs (Intel Xeon).", "HSE06+D3(BJ) single point, with no result as it passed its time limit: 28,804 s on 32 vCPUs (Intel Xeon).", "HSE06+D3(BJ) single point of a cluster on its slab, with the search for lower states, in the DFT code (134 atoms): 716 s on one H100.", "r²SCAN+rVV10 single points of a cluster lifted off its slab, with the search for lower states, in the DFT code, 2 runs (6 atoms): 474 to 606 s each on 8 vCPUs (AMD EPYC, Intel Xeon).", "HSE06+D3(BJ) single point of a cluster on its slab, with the search for lower states, in the DFT code (134 atoms): 15,201 s on 32 vCPUs (Intel Xeon)."]}